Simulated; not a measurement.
{"formula": "LiAsSeS", "space_group": "Pm", "property": "effective masses", "method": {"name": "r²SCAN without spin–orbit coupling or phonons, as the bare bands' conductivity masses, averaged over each edge's carriers at 300 K", "program": "The DFT code and BoltzTraP2 26.3.1", "known_error": "In our tests against HSE06 with spin–orbit coupling, r²SCAN's mean masses were 8% off for the electrons of 12 semiconductors and 13% off for the holes of nine, which were mostly too light."}, "notes": ["A carrier's mass is the harmonic mean over directions.", "The distance to the next band is the least at one k-point, among the states within 0.1 eV of the edge.", "Coordinates of k are in the reciprocal axes of the conventional cell."], "caution": "Some of these results are doubtful; see the notes after them.", "values": {"electron_mass_mₑ": 0.14, "electron_masses_by_direction_mₑ": {"along b": 0.063, "at 11° from a": 0.24, "at 11° from the normal to the ab plane": 0.87}, "electron_density_of_states_mass_mₑ": 0.35, "effective_density_of_conduction_states_at_300_K_per_cm3": 5.2e+18, "conduction_bottom_at": "near k = (0.5, 0.04, −0.51)", "distance_to_the_next_conduction_band_eV": 0.77, "hole_mass_mₑ": 0.31, "hole_masses_by_direction_mₑ": {"at 2° from the normal to the bc plane": 0.16, "along b": 0.29, "at 2° from c": 13}, "hole_density_of_states_mass_mₑ": 1.5, "effective_density_of_valence_states_at_300_K_per_cm3": 4.8e+19, "valence_top_at": "near k = (0.5, 0.03, −0.14)", "distance_to_the_next_valence_band_eV": 1.0}, "structure": {"cell": {"a": 3.928, "b": 3.754, "c": 5.674, "beta": 94.22}, "sites": [["Li", "1a", 0, 0, 0], ["As", "1b", 0.4554, 0.5, 0.5791], ["Se", "1a", 0.0362, 0, 0.4866], ["S", "1b", 0.5116, 0.5, 0.9644]], "relaxed_in": "r²SCAN", "starting_structure": "a guess, made by putting other elements into another crystal's structure, and relaxing or resizing it with learned potentials"}, "ground_state": {"method": "r²SCAN", "program": "dft", "energy_above_hull_meV_per_atom": 0, "magnetic_order": "none"}, "notes_on_the_results": {"notes": ["HSE06 puts the valence top at zone-boundary point k = (0.5, 0, 0), so the holes' masses may differ from these.", "The remaining notes are on the crystal's structure and ground state.", "In r²SCAN, a gap as narrow as this crystal's is often half the real one, or less."]}, "run_times": {"this_property": ["r²SCAN single point with band energies, 6 runs (4 atoms, 280 k-points): from 7 s (bands at 2 k-points) to 13 s (bands at 320 k-points) on 4 vCPUs (Intel Xeon), summing to 66 s.", "BoltzTraP2, band interpolation and Boltzmann transport (4 atoms, 2 bands, 670 irreducible k-points): 12 s on 4 vCPUs (AMD EPYC).", "Together these used 5.2 vCPU-minutes."]}}